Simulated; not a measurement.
{"series": "Single impacts of Ar at 35 eV on a rearranged form of bare β-Si₃N₄(0001), along the normal", "what_changes": "the aim", "about": "These values are gathered from the members' own records, and the series may have further members that aren't given here. A pair of members is compared in the methods that have both. The methods disagree on it if two put it in opposite orders, each by more than any stated margin, and it's otherwise too close to tell if one is within that margin. Signs are counted likewise. A percentage is null where the mean size is within the margin. Agreement between methods doesn't show that they're right.", "quantities": [{"quantity": "the share of its energy that the projectile takes away, in %", "methods_and_checks": ["Each value is from one trajectory of a neutral atom into a slab at rest, by Born–Oppenheimer dynamics in VASP in the functional that is named. It hasn't been checked against measurements. The periodic cells are small, which can change what leaves and the damage. Such cells were tested against much larger ones with Ar, on a learned potential. Where either cell lost an atom off its top, both lost as many in about 70%. The counts of broken bonds differed by 28% of their mean. Bonds are judged by distance."], "members": [{"member": "a point 0.1 Å from the highest Si atom", "note": "In r²SCAN: The Ar is reflected, and keeps 2.16 eV (6.2% of its energy). Nothing else leaves within 285 fs. Once relaxed, atoms of the slab that have moved by over 1 Å: none. The furthest move is 0.86 Å. Bonds between its remaining atoms that are broken: 2 Si–N. New ones: none.", "r²SCAN": 6.2}, {"member": "a point 0.1 Å from the highest atom, which is N", "note": "In r²SCAN: The Ar is reflected, and keeps 2.07 eV (5.9% of its energy). Nothing else leaves within 313 fs. The impact reaches the slab's back, so the slab wasn't relaxed. Its own record lists a doubt.", "r²SCAN": 5.9}, {"member": "a point 0.1 Å from the middle of the widest gap between the top atoms", "note": "In r²SCAN: The Ar is reflected, and keeps 4.32 eV (12.4% of its energy). Nothing else leaves within 305 fs. No bond is left broken or new.", "r²SCAN": 12.4}, {"member": "point 1 of an evenly scattered sequence", "note": "In r²SCAN: The Ar is reflected, and keeps 3.90 eV (11.1% of its energy). Nothing else leaves within 227 fs. No bond is left broken or new.", "r²SCAN": 11.1}]}, {"quantity": "the projectile's greatest depth beneath the host's highest atom, in Å", "methods_and_checks": ["Each value is from one trajectory of a neutral atom into a slab at rest, by Born–Oppenheimer dynamics in VASP in the functional that is named. It hasn't been checked against measurements."], "members": [{"member": "a point 0.1 Å from the highest Si atom", "r²SCAN": -0.47}, {"member": "a point 0.1 Å from the highest atom, which is N", "note": "Its own record lists a doubt.", "r²SCAN": 0.98}, {"member": "a point 0.1 Å from the middle of the widest gap between the top atoms", "r²SCAN": 1.52}, {"member": "point 1 of an evenly scattered sequence", "r²SCAN": 0.91}]}, {"quantity": "the greatest kinetic energy of any of the slab's atoms, in eV", "methods_and_checks": ["Each value is from one trajectory of a neutral atom into a slab at rest, by Born–Oppenheimer dynamics in VASP in the functional that is named. It hasn't been checked against measurements."], "members": [{"member": "a point 0.1 Å from the highest Si atom", "r²SCAN": 14.42}, {"member": "a point 0.1 Å from the highest atom, which is N", "note": "Its own record lists a doubt.", "r²SCAN": 10.93}, {"member": "a point 0.1 Å from the middle of the widest gap between the top atoms", "r²SCAN": 13.41}, {"member": "point 1 of an evenly scattered sequence", "r²SCAN": 8.45}]}, {"quantity": "the potential energy at the step with the greatest force on the projectile, in eV", "methods_and_checks": ["Single points in VASP on structures from one r²SCAN trajectory for each member, counted from the slab at rest and the projectile far away. All the methods share those structures, and what an impact leaves is partly chance, so their agreement doesn't make a jump between members a trend. No such energy has been checked against a measurement."], "members": [{"member": "a point 0.1 Å from the highest Si atom", "r²SCAN": 19.6, "r²SCAN+rVV10": 19.45, "PBEsol": 19.0, "RPBE": 20.35}, {"member": "a point 0.1 Å from the highest atom, which is N", "note": "Its own record lists a doubt.", "r²SCAN": 10.21, "r²SCAN+rVV10": 10.08, "PBEsol": 9.37, "RPBE": 10.26}, {"member": "a point 0.1 Å from the middle of the widest gap between the top atoms", "r²SCAN": 12.7, "r²SCAN+rVV10": 12.49, "PBEsol": 11.8, "RPBE": 12.97}, {"member": "point 1 of an evenly scattered sequence", "r²SCAN": 19.07, "r²SCAN+rVV10": 18.87, "PBEsol": 18.25, "RPBE": 19.8}], "agreement": {"margin": 0.2, "all methods": {"on_each_member's_sign": {"agree": 4, "disagree": 0}, "on_each_pair's_order": {"agree": 6, "disagree": 0}}, "r²SCAN+rVV10 against r²SCAN": {"on_each_member's_sign": {"agree": 4, "disagree": 0}, "on_each_pair's_order": {"agree": 6, "disagree": 0}, "mean_difference": -0.173, "mean_absolute_difference_as_percent_of_the_mean_size": 1.1, "mean_absolute_difference_in_changes_between_members_as_percent_of_their_mean_size": 0.8}, "PBEsol against r²SCAN": {"on_each_member's_sign": {"agree": 4, "disagree": 0}, "on_each_pair's_order": {"agree": 6, "disagree": 0}, "mean_difference": -0.79, "mean_absolute_difference_as_percent_of_the_mean_size": 5.1, "mean_absolute_difference_in_changes_between_members_as_percent_of_their_mean_size": 2.7}, "RPBE against r²SCAN": {"on_each_member's_sign": {"agree": 4, "disagree": 0}, "on_each_pair's_order": {"agree": 6, "disagree": 0}, "mean_difference": 0.45, "mean_absolute_difference_as_percent_of_the_mean_size": 2.9, "mean_absolute_difference_in_changes_between_members_as_percent_of_their_mean_size": 7.4}}}]}